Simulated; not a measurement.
{"formula": "Pt6GaSi", "space_group": "I-42m", "property": "plasma frequency and Fermi velocity", "method": {"name": "r²SCAN", "program": "The DFT code and BoltzTraP2 26.3.1", "known_error": "In our tests on 28 metals, its plasma frequencies missed the measured ones by 13% in the median and were mostly too high, most of all in the magnets Fe and FeSn, at 1.7 and 2.6 times the measured."}, "notes": ["BoltzTraP2 interpolated the bands from 405 irreducible k-points. The sums over the Fermi surface are at 300 K, without spin–orbit coupling. The plasma frequency is Drude's, unscreened. All electrons are taken to have one mean free path λ, which isn't calculated. Correlations that make electrons heavier are left out."], "structure": {"cell": {"a": 5.479, "c": 7.927}, "sites": [["Pt", "4c", 0, 0.5, 0], ["Pt", "8i", 0.1891, 0.1891, 0.2601], ["Ga", "2a", 0, 0, 0], ["Si", "2b", 0, 0, 0.5]], "relaxed_in": "r²SCAN", "starting_structure": "a guess, made by putting other elements into another crystal's structure, and relaxing or resizing it with learned potentials"}, "values": {"plasma_frequency_eV": 3.49, "rms_fermi_velocity_1e5_m_per_s": 3.55, "resistivity_times_mean_free_path_1e-16_ohm_m2": 15.3, "lowest_plasma_frequency_eV": 3.19, "highest_plasma_frequency_eV": 3.63, "resistivity_times_mean_free_path_along_best_axis_1e-16_ohm_m2": 14.2, "resistivity_times_mean_free_path_along_worst_axis_1e-16_ohm_m2": 18.2}, "ground_state": {"method": "r²SCAN", "program": "dft", "energy_above_hull_meV_per_atom": 44, "magnetic_order": "none"}, "notes_on_the_results": {"notes": ["The plasma frequency is 3.63 eV in the ab plane and 3.19 along c, with a root mean square of 3.49. On their own k-mesh, these sums have 0.55 states per eV and atom at the Fermi level.", "The resistivity times λ is 14.2 × 10⁻¹⁶ Ω m² in the ab plane and 18.2 along c, with a harmonic mean of 15.3."]}, "run_times": {"this_property": ["r²SCAN single point with band energies, 2 runs (8 atoms, 7×7×7 k-mesh): 17 s (bands at 66 k-points) and 26 s (bands at 163 k-points) on 4 vCPUs (AMD EPYC).", "r²SCAN single point with band energies, 3 runs (8 atoms, 7×7×7 k-mesh): from 17 s (bands at 320 k-points) to 23 s (bands at 405 k-points) on 16 vCPUs, summing to 58 s.", "BoltzTraP2, band interpolation and Boltzmann transport, 3 runs (8 atoms, 4 bands): from 4 s (66 irreducible k-points) to 5 s (405 irreducible k-points) on 4 vCPUs (AMD EPYC), summing to 14 s.", "Together these used 19 vCPU-minutes."]}}